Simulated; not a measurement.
{"series": "Thermal ALD from MoCl5 and Al(CH3)3", "what_changes": "the film or its face", "about": "These values are gathered from the members' own records, and the series may have further members that aren't given here. A pair of members is compared in the methods that have both. The methods disagree on it if two put it in opposite orders, each by more than any stated margin, and it's otherwise too close to tell if one is within that margin. Signs are counted likewise. A percentage is null where the mean size is within the margin. Agreement between methods doesn't show that they're right.", "quantities": [{"quantity": "the width of the film's window of self-limited growth up to 400 °C, in K (25 for each temperature in it)", "methods_and_checks": ["Our own mean-field simulations of thermal ALD on one face of the film, every 25 °C from 50 to 650 °C, with rate constants from plane-wave DFT: rev-vdW-DF2's structures and vibrations, and each functional's single points. Doses are 10 Pa of the precursor for 2 s and 100 Pa of each co-reactant for 10 s. optB88-vdW is close kin to rev-vdW-DF2, and RPBE has no dispersion, which can give a molecule a false barrier to landing. The model has only the film's own surface and buries free carbon only where a quantity says so, so it can miss the decomposition that ends a real window. It assumes that by-products never return, so that an uphill cycle can run, that a dose of Si or B limits itself, and that just one layer of a compound film can react in a cycle, and mixes freely. It also assumes that H and a co-reactant's own species don't crowd the precursor's, though in DFT's layers they do. Many windows rest on that, so a note gives rev-vdW-DF2's value with shared crowding where it differs. Each cycle has its own list of steps, whose choice can change a carbon-bearing precursor's growth hundreds of times, and decide whether there is any. A full layer can jam, since a step's products need their whole size in it, which can give a false lack of growth. Growth can be very sensitive to those sizes: making one residue 7% smaller cut one cycle's a hundredfold, and giving fragments that differ only in H their own sizes, in place of one, moved some onsets by over 200 K, in several functionals alike. Growth counts as the film's where it's near its composition, the precursor doesn't go on depositing with its residues, and no one foreign solid stays favoured, with over one atom a nm² of its foreign elements on the face, through all the doses (in unlimited growth, the precursor's) of the last cycle, or of most of the last ones where they swing. One usually is after some dose, so a real film may be impure. Growth doesn't count as self-limited where a longer dose of the precursor, or of a co-reactant with Al or Zn, was found to raise the deposit steeply, to several layers. All four functionals put every checked deposition from a halide, a carbonyl or RuO4 too far uphill, by about half of its enthalpy's mean size, so a lack of growth, or etching, may be false even where they agree. This model missed our pass mark against published processes (70% of each outcome right, and temperatures within 50 K, better than guessing their median and 75% in order). So did an earlier version, whose cases guided its changes. It ran at its own doses, on flat faces, and is fitted to no case, but wasn't built blind to any. Growth counted, self-limited or not, at any temperature that the paper tried, unless one foreign solid stayed favoured. The figures are rev-vdW-DF2's. Its new cases are too few for a pass. Of 6 processes that grew the metal, it grew it in 3, but all of those are just old cases with one more dose. In 6 that grew an oxide or a nitride, it grew no metal, but nothing else either. For 7 precursors, its temperatures of decomposition were a mean 219 K from the published ones (42% of the absolute temperature; +162 K with its sign), or 120 K (23%; +40 K) if their carbon can become graphite, against 85 K for guessing their median. Many of the published ones are only upper bounds, and one is disputed. On the old cases, which are no test of the changes, it grew the metal in 19 of the 24 that did (RPBE in 4, and rev-vdW-DF2 in 2 if every adsorbate crowds every other), and wrongly in 3 of the 11 that didn't. It was off by 78 K (16%; +58 K) in 18 lowest reported temperatures of growth, against 47 K for guessing, and by 267 K (50%; +255 K) in 8 of decomposition, or 126 K (24%; +37 K) with graphite, against 86 K. Temperatures outside 50 to 650 °C count as those ends, and without graphite 9 of the 15 precursors didn't decompose below 650 °C. Most of the processes that grew the metal burn the ligands of Ru, Rh or Ir, and none confirms the model's growth from a chloride, or of a silicide or an aluminide. The model also missed our pass mark on published processes for Co, Cu, Ni, Pt, W and four nitrides, with no silicide or aluminide among them. They were listed beforehand, but the model was then changed after runs on closely related cycles, and a few weren't calculated. In rev-vdW-DF2 it grew the metal in 13 of 15 that did (7 if every adsorbate crowds every other, and 4 in RPBE), though two of those were only a Cu precursor's own decomposition. The count stayed at 13 until more of nitrogen's steps were added, which made it 14, but that came after these results had been seen, so the gain is no test. It grew the metal in just 2 of 12 more that had been set aside as poorer tests. It grew a conducting nitride in 2 of 10 that did, and only from 450 °C. Of 28 that gave an oxide, another nitride or nothing, it wrongly grew the conductor in 11 (4 with that crowding), and nothing in 14. With O₂ or O₃ as the only co-reactant, all 12 processes of Co, Cu, Ni and W really gave oxides, but it gave the metal in 7. It was off by a mean 122 K (23% of the absolute temperature; +89 K with its sign) in 11 lowest reported temperatures of growth, most of all on the nitrides, against 79 K for guessing their median. In 11 temperatures of decomposition, many only bounds and none on Cu or Ni, it was off by 264 K (51%; +264 K), or 135 K (26%; +84 K) with graphite, against 66 K. Those figures count as 650 °C the 2 that didn't grow below that, and the 7 that didn't decompose (1 with graphite)."], "members": [{"member": "Mo(110)", "note": "MoCl4 leaves as fast as its vapour pressure in the model allows at 50 °C in optB88-vdW. That rate is an upper bound, and the pressure can be several powers of ten off, so any etching, onset or end of growth there is unsure.", "rev-vdW-DF2": 0.0, "r²SCAN+rVV10": 0.0, "optB88-vdW": 0.0, "RPBE": 0.0}, {"member": "Mo(111)", "note": "Up to 400 °C the film is etched as MoCl4 in only some functionals (375 °C in RPBE), so that may be their error.", "rev-vdW-DF2": 0.0, "r²SCAN+rVV10": 0.0, "optB88-vdW": 0.0, "RPBE": 0.0}, {"member": "Mo(321)", "note": "In the model all sites are alike, and each fragment and top has the best place that was found, so on this face every site can act as the step's edge, and the terraces have no paths of their own. Up to 400 °C the film is etched as MoCl4 in only some functionals (400 °C in RPBE), so that may be their error. Near or below the simulated amounts of C*, DFT's layers rebuild the face or react, so their saturation is unsure, and a real face may go on reacting.", "rev-vdW-DF2": 0.0, "r²SCAN+rVV10": 0.0, "optB88-vdW": 0.0, "RPBE": 0.0}], "agreement": {"margin": 25.0, "all methods but RPBE": {"on_each_member's_sign": {"agree": 0, "disagree": 0, "too_close_to_tell": 3}, "on_each_pair's_order": {"agree": 0, "disagree": 0, "too_close_to_tell": 3}}, "all methods": {"on_each_member's_sign": {"agree": 0, "disagree": 0, "too_close_to_tell": 3}, "on_each_pair's_order": {"agree": 0, "disagree": 0, "too_close_to_tell": 3}}, "r²SCAN+rVV10 against rev-vdW-DF2": {"on_each_member's_sign": {"agree": 0, "disagree": 0, "too_close_to_tell": 3}, "on_each_pair's_order": {"agree": 0, "disagree": 0, "too_close_to_tell": 3}, "mean_difference": 0.0, "mean_absolute_difference_as_percent_of_the_mean_size": null, "mean_absolute_difference_in_changes_between_members_as_percent_of_their_mean_size": null}, "optB88-vdW against rev-vdW-DF2": {"on_each_member's_sign": {"agree": 0, "disagree": 0, "too_close_to_tell": 3}, "on_each_pair's_order": {"agree": 0, "disagree": 0, "too_close_to_tell": 3}, "mean_difference": 0.0, "mean_absolute_difference_as_percent_of_the_mean_size": null, "mean_absolute_difference_in_changes_between_members_as_percent_of_their_mean_size": null}, "RPBE against rev-vdW-DF2": {"on_each_member's_sign": {"agree": 0, "disagree": 0, "too_close_to_tell": 3}, "on_each_pair's_order": {"agree": 0, "disagree": 0, "too_close_to_tell": 3}, "mean_difference": 0.0, "mean_absolute_difference_as_percent_of_the_mean_size": null, "mean_absolute_difference_in_changes_between_members_as_percent_of_their_mean_size": null}}}]}